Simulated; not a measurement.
{"series": "Adsorption of the methylaluminium chlorides on α-cristobalite SiO₂(101) with 4.9 F per nm²", "what_changes": "the number of Cl", "about": "These values are gathered from the members' own records, and the series may have further members that aren't given here. A pair of members is compared in the methods that have both. The methods disagree on it if two put it in opposite orders, each by more than any stated margin, and it's otherwise too close to tell if one is within that margin. Signs are counted likewise. A percentage is null where the mean size is within the margin. Agreement between methods doesn't show that they're right.", "quantities": [{"quantity": "adsorption energy, in eV", "methods_and_checks": ["Plane-wave PAW DFT, with one adsorbate in a periodic slab's cell. A learned potential proposed the poses, r²SCAN+rVV10 relaxed the best, and the other functionals took its lowest structure, which they relaxed again on metals and left as it was elsewhere, so another form may be lower in them. Each value is for the lowest structure found in which the adsorbate stays whole, counted from the clean slab and the free adsorbate, and is negative for binding. A member that reacted in every start, or in effect in its lowest structure, is missing. Reactions weren't searched for and no barrier was calculated, so a member with no remark on a lower product may be only metastable too. Members can also differ in their cell, as each one's coverage shows, and unlike surfaces in their slab's thickness and in how fully they're ended."], "members": [{"member": "AlMe3", "note": "0.6 per nm²; Al partly bonded to the surface's F at 2.23 Å; counted from the monomer, though its vapour can be largely dimers; its class is unchecked against measurements", "r²SCAN+rVV10": -0.53, "rev-vdW-DF2": -0.41, "RPBE-D3": -0.38, "HSE06-D3": -0.53, "ωB97M-V": -0.53}, {"member": "AlMe2Cl", "note": "0.6 per nm²; Al bonded to the surface's F at 2.12 Å; counted from the monomer, though its vapour can be largely dimers; its class is unchecked against measurements", "r²SCAN+rVV10": -0.64, "rev-vdW-DF2": -0.49, "RPBE-D3": -0.44, "HSE06-D3": -0.65, "ωB97M-V": -0.64}, {"member": "AlCl3", "note": "0.6 per nm²; Al bonded to the surface's F at 1.98 Å; counted from the monomer, though its vapour can be largely dimers; its class is unchecked against measurements", "r²SCAN+rVV10": -0.73, "rev-vdW-DF2": -0.55, "RPBE-D3": -0.49, "HSE06-D3": -0.75, "ωB97M-V": -0.73}], "agreement": {"margin": 0.05, "all methods": {"on_each_member's_sign": {"agree": 3, "disagree": 0}, "on_each_pair's_order": {"agree": 2, "disagree": 0, "too_close_to_tell": 1}}, "rev-vdW-DF2 against r²SCAN+rVV10": {"on_each_member's_sign": {"agree": 3, "disagree": 0}, "on_each_pair's_order": {"agree": 3, "disagree": 0}, "mean_difference": 0.15, "mean_absolute_difference_as_percent_of_the_mean_size": 23.7, "mean_absolute_difference_in_changes_between_members_as_percent_of_their_mean_size": 30.0}, "RPBE-D3 against r²SCAN+rVV10": {"on_each_member's_sign": {"agree": 3, "disagree": 0}, "on_each_pair's_order": {"agree": 2, "disagree": 0, "too_close_to_tell": 1}, "mean_difference": 0.197, "mean_absolute_difference_as_percent_of_the_mean_size": 31.1, "mean_absolute_difference_in_changes_between_members_as_percent_of_their_mean_size": 45.0}, "HSE06-D3 against r²SCAN+rVV10": {"on_each_member's_sign": {"agree": 3, "disagree": 0}, "on_each_pair's_order": {"agree": 3, "disagree": 0}, "mean_difference": -0.01, "mean_absolute_difference_as_percent_of_the_mean_size": 1.6, "mean_absolute_difference_in_changes_between_members_as_percent_of_their_mean_size": 10.0}, "ωB97M-V against r²SCAN+rVV10": {"on_each_member's_sign": {"agree": 3, "disagree": 0}, "on_each_pair's_order": {"agree": 3, "disagree": 0}, "mean_difference": 0.0, "mean_absolute_difference_as_percent_of_the_mean_size": 0.0, "mean_absolute_difference_in_changes_between_members_as_percent_of_their_mean_size": 0.0}}}]}